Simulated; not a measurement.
{"series": "Ordered monolayers: R–OH → RO* + ½ H₂; bare Cu(111); 4.55 molecules per nm²", "what_changes": "the tail", "about": "These values are gathered from the members' own records, and the series may have further members that aren't given here. A pair of members is compared in the methods that have both. The methods disagree on it if two put it in opposite orders, each by more than any stated margin, and it's otherwise too close to tell if one is within that margin. Signs are counted likewise. A percentage is null where the mean size is within the margin. Agreement between methods doesn't show that they're right.", "quantities": [{"quantity": "the energy of the equation, per molecule, in eV", "methods_and_checks": ["Plane-wave PAW DFT in VASP 6.6.1, at 0 K with no vibrations. rev-vdW-DF2 relaxed the structures, and r²SCAN+rVV10, optB88-vdW and BEEF-vdW are single points on those. These calculations missed our marks against measured monolayers, as their changes of work function are off by 69 to 87%, mostly too negative, and their energies are unchecked. A second, harder search of 55 random layers found a packing over 0.1 eV lower for 3 of them, by up to 0.3 eV (16%). It moved their changes of work function, which depend strongly on the packing, by about 0.14 eV (12%) on average, and by up to 1.6 eV."], "members": [{"member": "R = butyl", "rev-vdW-DF2": -0.48, "r²SCAN+rVV10": -0.68, "optB88-vdW": -0.67, "BEEF-vdW": -0.15}, {"member": "R = phenyl", "rev-vdW-DF2": -0.55, "r²SCAN+rVV10": -0.75, "optB88-vdW": -0.74, "BEEF-vdW": -0.23}, {"member": "R = octyl", "rev-vdW-DF2": -0.79, "r²SCAN+rVV10": -0.99, "optB88-vdW": -1.11, "BEEF-vdW": -0.36}, {"member": "R = dodecyl", "rev-vdW-DF2": -1.16, "r²SCAN+rVV10": -1.35, "optB88-vdW": -1.63, "BEEF-vdW": -0.71}, {"member": "R = octadecyl", "rev-vdW-DF2": -1.68, "r²SCAN+rVV10": -1.89, "optB88-vdW": -2.35, "BEEF-vdW": -1.06}], "agreement": {"margin": 0.1, "all methods": {"on_each_member's_sign": {"agree": 5, "disagree": 0}, "on_each_pair's_order": {"agree": 9, "disagree": 0, "too_close_to_tell": 1}}, "r²SCAN+rVV10 against rev-vdW-DF2": {"on_each_member's_sign": {"agree": 5, "disagree": 0}, "on_each_pair's_order": {"agree": 9, "disagree": 0, "too_close_to_tell": 1}, "mean_difference": -0.2, "mean_absolute_difference_as_percent_of_the_mean_size": 21.5, "mean_absolute_difference_in_changes_between_members_as_percent_of_their_mean_size": 1.3}, "optB88-vdW against rev-vdW-DF2": {"on_each_member's_sign": {"agree": 5, "disagree": 0}, "on_each_pair's_order": {"agree": 9, "disagree": 0, "too_close_to_tell": 1}, "mean_difference": -0.368, "mean_absolute_difference_as_percent_of_the_mean_size": 39.5, "mean_absolute_difference_in_changes_between_members_as_percent_of_their_mean_size": 41.2}, "BEEF-vdW against rev-vdW-DF2": {"on_each_member's_sign": {"agree": 5, "disagree": 0}, "on_each_pair's_order": {"agree": 9, "disagree": 0, "too_close_to_tell": 1}, "mean_difference": 0.43, "mean_absolute_difference_as_percent_of_the_mean_size": 46.1, "mean_absolute_difference_in_changes_between_members_as_percent_of_their_mean_size": 23.9}}}, {"quantity": "the change of work function, in eV", "methods_and_checks": ["Plane-wave PAW DFT in VASP 6.6.1, at 0 K with no vibrations. rev-vdW-DF2 relaxed the structures, and r²SCAN+rVV10, optB88-vdW and BEEF-vdW are single points on those. These calculations missed our marks against measured monolayers, as their changes of work function are off by 69 to 87%, mostly too negative, and their energies are unchecked. A second, harder search of 55 random layers found a packing over 0.1 eV lower for 3 of them, by up to 0.3 eV (16%). It moved their changes of work function, which depend strongly on the packing, by about 0.14 eV (12%) on average, and by up to 1.6 eV."], "members": [{"member": "R = butyl", "rev-vdW-DF2": -1.65, "r²SCAN+rVV10": -1.69, "optB88-vdW": -1.6, "BEEF-vdW": -1.5}, {"member": "R = phenyl", "rev-vdW-DF2": -0.86, "r²SCAN+rVV10": -0.86, "optB88-vdW": -0.82, "BEEF-vdW": -0.7}, {"member": "R = octyl", "rev-vdW-DF2": -1.64, "r²SCAN+rVV10": -1.67, "optB88-vdW": -1.56, "BEEF-vdW": -1.47}, {"member": "R = dodecyl", "rev-vdW-DF2": -1.64, "r²SCAN+rVV10": -1.66, "optB88-vdW": -1.56, "BEEF-vdW": -1.49}, {"member": "R = octadecyl", "rev-vdW-DF2": -1.64, "r²SCAN+rVV10": -1.67, "optB88-vdW": -1.6, "BEEF-vdW": -1.5}], "agreement": {"margin": 0.3, "all methods": {"on_each_member's_sign": {"agree": 5, "disagree": 0}, "on_each_pair's_order": {"agree": 4, "disagree": 0, "too_close_to_tell": 6}}, "r²SCAN+rVV10 against rev-vdW-DF2": {"on_each_member's_sign": {"agree": 5, "disagree": 0}, "on_each_pair's_order": {"agree": 4, "disagree": 0, "too_close_to_tell": 6}, "mean_difference": -0.024, "mean_absolute_difference_as_percent_of_the_mean_size": 1.6, "mean_absolute_difference_in_changes_between_members_as_percent_of_their_mean_size": 5.7}, "optB88-vdW against rev-vdW-DF2": {"on_each_member's_sign": {"agree": 5, "disagree": 0}, "on_each_pair's_order": {"agree": 4, "disagree": 0, "too_close_to_tell": 6}, "mean_difference": 0.058, "mean_absolute_difference_as_percent_of_the_mean_size": 3.9, "mean_absolute_difference_in_changes_between_members_as_percent_of_their_mean_size": 7.6}, "BEEF-vdW against rev-vdW-DF2": {"on_each_member's_sign": {"agree": 5, "disagree": 0}, "on_each_pair's_order": {"agree": 4, "disagree": 0, "too_close_to_tell": 6}, "mean_difference": 0.154, "mean_absolute_difference_as_percent_of_the_mean_size": 10.4, "mean_absolute_difference_in_changes_between_members_as_percent_of_their_mean_size": 4.4}}}]}